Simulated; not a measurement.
{"subject": "Diffusion of Zn along the coincidence interface of Rh(111) with Ti-terminated TiN(111)", "series": ["Solutes and the host's own atoms diffusing along the coincidence interface of Rh(111) with Ti-terminated TiN(111), in which the moving element changes", "Diffusion of Zn along interfaces of Rh (fcc), in which the liner or cap changes"], "method": "Plane-wave PAW r²SCAN, at a cutoff of 510 eV, with no spin–orbit coupling, zero-point energy, tunnelling or entropy. The periodic cell has 187 sites and one defect, 10.7 Å from its images. Its size is fixed, as are the atoms at its second interface, 13.2 Å away through the Rh and 9.4 Å on the other side. The perfect crystal's cell has 108 sites, and meshes that are about as dense. A learned potential proposed the defect's forms and the hops between them, some of several atoms at once, from 4.5 Å into the Rh, where heights are negative, to 1.0 Å beyond the interface. The guest wasn't tried on the sites of the TiN or inside that, where it may lie lower. An optimiser of ours then relaxed on r²SCAN's forces the forms that might be lowest, and the forms and saddles of the lowest routes, aiming at 0.03 eV/Å, on 4 k-points and with a Gaussian smearing of 0.25 eV. Those runs had no spin. It passed by those of the host's hops that the potential, corrected by the case's DFT results, put about 0.3 eV or more under their route's top. Hops in which atoms pass from site to site in a ring round the cell were left out. Each relaxed hop was traced from end to end, in steps that move no atom by more than about 1 Å, so a short one may have no points but its ends and its top. No frequencies were calculated. Each energy is a single point on 25 k-points, with a search for lower electronic states, extrapolated from a smearing of 0.15 eV. There the program solves a few k-points and interpolates to the rest, and the search's trials take a coarser mesh. The other methods are such single points on r²SCAN's deciding structures, on 25 k-points, scaled to their own volume of Rh: PBEsol (480 eV, lengths × 0.9943) and RPBE (480 eV, lengths × 1.0142). Lengths, charges and moments are r²SCAN's. A route is a chain of hops that carries Zn on without end, at least partly along the named direction, and its migration barrier is its highest point over that defect's lowest form. A guest and its vacancy or extra atom travel together, within about half the cell's width, so routes on which they part are left out. Each activation energy counts from the lowest state in its own cell, so where the interface binds the mover it can have a higher one than the crystal and still carry more. An activation energy adds the cost of forming that defect from the lowest state of Zn in the same cell, with the host's atoms taken from or given to the perfect crystal.", "known_errors": "In random cases without a gap, a second search, twice as hard and on another potential, changed the easiest direction's value by 0.03 eV on average (2% of the mean value), and by over 0.1 eV in 4 of 32, and the other direction's by 0.02 eV on average (1% of the mean value), and by over 0.1 eV in 3 of 32. In tests, mostly of metals' grain boundaries, a new search in a cell of about twice the area changed the easiest direction's value by 0.15 eV on average (8% of the mean value), and by over 0.1 eV in 7 of 12, and the other direction's by 0.13 eV on average (6% of the mean value), and by over 0.1 eV in 3 of 11. One ordered boundary or interface at 0 K isn't a real one, which is more disordered and has many routes.", "lab_check": "This sort missed its lab check, of activation energies along wires' interfaces. Differences between liners or caps were off by 0.39 eV, or 128% of their measured size. Real liners and caps are often amorphous, and ours are crystals.", "clean_interface": {"method": "r²SCAN", "surface_cells_of_wire_and_partner": [16, 13], "angle_between_their_shortest_lattice_vectors_deg": 13.9, "wire_strain_percent": 0, "partner_principal_strains_percent": [-0.4, -0.4], "wire_thickness_A": 13.2, "partner_thickness_A": 9.4, "wire_atoms_in_a_full_layer": 16, "wire_atoms_added_at_the_interface": 0, "wires_outer_layers": [{"atoms": 16, "spacing_from_the_partners_first_layer_A": 2.15}], "pairs_across_the_interface": {"Rh-N": {"shortest_A": 3.32}, "Rh-Ti": {"shortest_A": 2.34, "within_3.62_A": {"pairs_per_nm2": 54.0, "mean_A": 2.91}}}, "work_of_separation_J_m2": 5.56, "work_of_parting_one_layer_within_the_wire_J_m2": 3.4, "found_by": "learned potentials' searches over translations and the number of the wire's atoms, with the lowest forms relaxed in r²SCAN. The orientation and termination were chosen, and the interface was kept sharp."}, "doubts": ["Some of these results are doubtful; see the notes after them."], "in_the_perfect_crystal": [{"defect": "Zn on a site", "searched": {"PET-MAD": {"starts": 5, "forms": 1}, "r²SCAN": {"forms": 1}}, "forms": [{"form": "A", "Zn": {"neighbours_A": {"Rh": [2.69, 2.69, 2.69, 2.69, 2.69, 2.69, 2.69, 2.69, 2.69, 2.69, 2.69, 2.69]}, "next_atom_beyond_those_A": 3.79, "Voronoi_volume_A3": 13.7, "from_the_nearest_Rh_site_A": 0.0, "Bader_charge_e": 0.52}, "over_the_lowest_form_eV": {"r²SCAN": 0.0}}], "lowest_form_over_the_lowest_state_of_Zn_here_eV": {"r²SCAN": 0.0, "PBEsol": 0.0, "RPBE": 0.0}}, {"defect": "Zn in place of Rh, with one Rh vacancy", "searched": {"PET-MAD": {"starts": 20, "forms": 5, "paths": 11}, "r²SCAN": {"forms": 4, "paths": 2, "further_tops_looked_at": 2}}, "forms": [{"form": "A", "Zn": {"neighbours_A": {"Rh": [2.68, 2.68, 2.68, 2.68, 2.69, 2.69, 2.7, 2.7, 2.7, 2.7, 2.71, 2.73]}, "next_atom_beyond_those_A": 3.77, "Voronoi_volume_A3": 13.8, "from_the_nearest_Rh_site_A": 0.03, "Bader_charge_e": 0.53}, "emptiest_Rh_site_before_it_was_emptied": {"neighbours_A": {"Rh": [2.69, 2.69, 2.69, 2.69, 2.69, 2.69, 2.69, 2.69, 2.69, 2.69, 2.69, 2.69]}, "next_atom_beyond_those_A": 3.8, "Voronoi_volume_A3": 13.7}, "nearest_atom_to_that_site_now_A": 2.63, "Zn_to_that_A": 5.35, "over_the_lowest_form_eV": {"r²SCAN": 0.0}}, {"form": "B", "Zn": {"neighbours_A": {"Rh": [2.65, 2.65, 2.65, 2.65, 2.67, 2.68, 2.72, 2.72, 2.72, 2.72, 2.76]}, "next_atom_beyond_those_A": 3.7, "Voronoi_volume_A3": 14.9, "from_the_nearest_Rh_site_A": 0.08, "Bader_charge_e": 0.5}, "emptiest_Rh_site_before_it_was_emptied": {"neighbours_A": {"Rh": [2.69, 2.69, 2.69, 2.69, 2.69, 2.69, 2.69, 2.69, 2.69, 2.69, 2.69, 2.69]}, "next_atom_beyond_those_A": 3.8, "Voronoi_volume_A3": 13.7}, "nearest_atom_to_that_site_now_A": 2.61, "Zn_to_that_A": 2.61, "over_the_lowest_form_eV": {"r²SCAN": 0.01}}, {"form": "C", "Zn": {"neighbours_A": {"Rh": [2.68, 2.68, 2.68, 2.69, 2.69, 2.69, 2.69, 2.69, 2.69, 2.69, 2.71, 2.71]}, "next_atom_beyond_those_A": 3.79, "Voronoi_volume_A3": 13.8, "from_the_nearest_Rh_site_A": 0.0, "Bader_charge_e": 0.51}, "emptiest_Rh_site_before_it_was_emptied": {"neighbours_A": {"Rh": [2.69, 2.69, 2.69, 2.69, 2.69, 2.69, 2.69, 2.69, 2.69, 2.69, 2.69, 2.69]}, "next_atom_beyond_those_A": 3.8, "Voronoi_volume_A3": 13.7}, "nearest_atom_to_that_site_now_A": 2.64, "Zn_to_that_A": 4.65, "over_the_lowest_form_eV": {"r²SCAN": 0.03}}, {"form": "D", "Zn": {"neighbours_A": {"Rh": [2.68, 2.68, 2.69, 2.69, 2.69, 2.69, 2.69, 2.69, 2.69, 2.69, 2.7, 2.7]}, "next_atom_beyond_those_A": 3.79, "Voronoi_volume_A3": 13.8, "from_the_nearest_Rh_site_A": 0.0, "Bader_charge_e": 0.51}, "emptiest_Rh_site_before_it_was_emptied": {"neighbours_A": {"Rh": [2.69, 2.69, 2.69, 2.69, 2.69, 2.69, 2.69, 2.69, 2.69, 2.69, 2.69, 2.69]}, "next_atom_beyond_those_A": 3.8, "Voronoi_volume_A3": 13.7}, "nearest_atom_to_that_site_now_A": 2.64, "Zn_to_that_A": 6.01, "over_the_lowest_form_eV": {"r²SCAN": 0.07}}], "lowest_form_over_the_lowest_state_of_Zn_here_eV": {"r²SCAN": 1.78, "PBEsol": 2.0, "RPBE": 1.65}, "main_hops": [{"hop": 1, "between_forms": ["B", "B"], "atoms_that_move_A": [["Zn", 2.53]], "Zn_at_the_top": {"neighbours_A": {"Rh": [2.43, 2.43, 2.43, 2.43]}, "next_atom_beyond_those_A": 2.94, "Voronoi_volume_A3": 17.1, "Bader_charge_e": 0.53}, "top_over_its_two_ends_eV": {"r²SCAN": [0.7, 0.7]}, "top_over_the_lowest_form_eV": {"r²SCAN": 0.71}}, {"hop": 2, "between_forms": ["B", "B"], "atoms_that_move_A": [["Rh", 2.65]], "Rh_at_the_top": {"neighbours_A": {"Rh": [2.44, 2.48, 2.5, 2.85, 2.86, 2.97, 2.97], "Zn": [2.45]}, "next_atom_beyond_those_A": 3.47, "Voronoi_volume_A3": 17.2, "Bader_charge_e": -0.0}, "top_over_its_two_ends_eV": {"r²SCAN": [1.69, 1.69]}, "top_over_the_lowest_form_eV": {"r²SCAN": 1.7}}], "lowest_route_in_any_direction": {"hops_in_a_repeat": 4, "repeat_A": 2.69, "highest_hop": 2, "migration_barrier_eV": {"r²SCAN": 1.7, "PBEsol": 1.82, "RPBE": 1.59}}}, {"defect": "Zn as an interstitial, or on a site beside an interstitial Rh atom", "not_calculated": "The learned potential put this defect's forms, and any routes that it found, over 1 eV above another's."}], "at_the_interface": [{"defect": "Zn on a site", "searched": {"PET-MAD": {"starts": 28, "forms": 12}, "r²SCAN": {"forms": 6}}, "forms": [{"form": "A", "Zn": {"height_A": -3.29, "neighbours_A": {"Rh": [2.67, 2.68, 2.68, 2.69, 2.69, 2.69, 2.71, 2.71, 2.71, 2.72, 2.75, 2.78]}, "next_atom_beyond_those_A": 3.77, "Voronoi_volume_A3": 14.0, "from_the_nearest_Rh_site_A": 0.04, "Bader_charge_e": 0.49}, "over_the_lowest_form_eV": {"r²SCAN": 0.0}}, {"form": "B", "Zn": {"height_A": -3.28, "neighbours_A": {"Rh": [2.66, 2.68, 2.69, 2.7, 2.7, 2.7, 2.71, 2.72, 2.73, 2.74, 2.76, 2.77]}, "next_atom_beyond_those_A": 3.71, "Voronoi_volume_A3": 14.1, "from_the_nearest_Rh_site_A": 0.05, "Bader_charge_e": 0.49}, "over_the_lowest_form_eV": {"r²SCAN": 0.03}}, {"form": "C", "Zn": {"height_A": -3.27, "neighbours_A": {"Rh": [2.67, 2.69, 2.69, 2.69, 2.72, 2.72, 2.72, 2.73, 2.74, 2.74, 2.74, 2.78]}, "next_atom_beyond_those_A": 3.76, "Voronoi_volume_A3": 14.2, "from_the_nearest_Rh_site_A": 0.04, "Bader_charge_e": 0.48}, "over_the_lowest_form_eV": {"r²SCAN": 0.05}}], "lowest_form_over_the_lowest_state_of_Zn_here_eV": {"r²SCAN": 0.0, "PBEsol": 0.0, "RPBE": 0.0}}, {"defect": "Zn in place of Rh, with one Rh vacancy", "searched": {"PET-MAD": {"starts": 292, "forms": 286, "paths": 623}, "r²SCAN": {"forms": 31, "paths": 10, "further_tops_looked_at": 27}}, "forms": [{"form": "A", "Zn": {"height_A": -3.28, "neighbours_A": {"Rh": [2.66, 2.69, 2.69, 2.69, 2.7, 2.7, 2.7, 2.7, 2.72, 2.73, 2.75, 2.78]}, "next_atom_beyond_those_A": 3.79, "Voronoi_volume_A3": 14.1, "from_the_nearest_Rh_site_A": 0.09, "Bader_charge_e": 0.49}, "emptiest_Rh_site_before_it_was_emptied": {"height_A": -1.18, "neighbours_A": {"Ti": [2.34], "Rh": [2.65, 2.65, 2.65, 2.66, 2.68, 2.69, 2.7, 2.71, 2.73]}, "next_atom_beyond_those_A": 3.4, "Voronoi_volume_A3": 14.0}, "nearest_atom_to_that_site_now_A": 2.13, "Zn_to_that_A": 5.85, "over_the_lowest_form_eV": {"r²SCAN": 0.0}}, {"form": "B", "Zn": {"height_A": -3.29, "neighbours_A": {"Rh": [2.67, 2.67, 2.68, 2.68, 2.69, 2.7, 2.7, 2.73, 2.74, 2.75, 2.77, 2.79]}, "next_atom_beyond_those_A": 3.76, "Voronoi_volume_A3": 14.1, "from_the_nearest_Rh_site_A": 0.11, "Bader_charge_e": 0.48}, "emptiest_Rh_site_before_it_was_emptied": {"height_A": -1.18, "neighbours_A": {"Ti": [2.34], "Rh": [2.65, 2.65, 2.65, 2.66, 2.68, 2.69, 2.7, 2.71, 2.73]}, "next_atom_beyond_those_A": 3.4, "Voronoi_volume_A3": 14.0}, "nearest_atom_to_that_site_now_A": 2.13, "Zn_to_that_A": 4.79, "over_the_lowest_form_eV": {"r²SCAN": 0.04}}, {"form": "C", "Zn": {"height_A": -3.34, "neighbours_A": {"Rh": [2.61, 2.63, 2.65, 2.69, 2.69, 2.7, 2.7, 2.71, 2.72, 2.74, 2.76, 2.8]}, "next_atom_beyond_those_A": 3.73, "Voronoi_volume_A3": 13.9, "from_the_nearest_Rh_site_A": 0.11, "Bader_charge_e": 0.48}, "emptiest_Rh_site_before_it_was_emptied": {"height_A": -1.18, "neighbours_A": {"Ti": [2.34], "Rh": [2.65, 2.65, 2.65, 2.66, 2.68, 2.69, 2.7, 2.71, 2.73]}, "next_atom_beyond_those_A": 3.4, "Voronoi_volume_A3": 14.0}, "nearest_atom_to_that_site_now_A": 2.14, "Zn_to_that_A": 3.89, "over_the_lowest_form_eV": {"r²SCAN": 0.07}}, {"form": "D", "Zn": {"height_A": -3.3, "neighbours_A": {"Rh": [2.66, 2.67, 2.68, 2.7, 2.7, 2.7, 2.71, 2.71, 2.73, 2.76, 2.79]}, "next_atom_beyond_those_A": 3.63, "Voronoi_volume_A3": 15.2, "from_the_nearest_Rh_site_A": 0.09, "Bader_charge_e": 0.48}, "emptiest_Rh_site_before_it_was_emptied": {"height_A": -3.34, "neighbours_A": {"Rh": [2.66, 2.67, 2.67, 2.68, 2.69, 2.69, 2.69, 2.7, 2.71, 2.72, 2.73, 2.74]}, "next_atom_beyond_those_A": 3.73, "Voronoi_volume_A3": 13.9}, "nearest_atom_to_that_site_now_A": 2.53, "Zn_to_that_A": 2.59, "over_the_lowest_form_eV": {"r²SCAN": 0.22}}, {"form": "E", "Zn": {"height_A": -3.34, "neighbours_A": {"Rh": [2.62, 2.67, 2.68, 2.68, 2.71, 2.71, 2.71, 2.71, 2.73, 2.74, 2.77]}, "next_atom_beyond_those_A": 3.69, "Voronoi_volume_A3": 15.1, "from_the_nearest_Rh_site_A": 0.04, "Bader_charge_e": 0.47}, "emptiest_Rh_site_before_it_was_emptied": {"height_A": -3.33, "neighbours_A": {"Rh": [2.66, 2.67, 2.67, 2.67, 2.67, 2.69, 2.69, 2.69, 2.7, 2.73, 2.77, 2.79]}, "next_atom_beyond_those_A": 3.79, "Voronoi_volume_A3": 13.9}, "nearest_atom_to_that_site_now_A": 2.61, "Zn_to_that_A": 2.63, "over_the_lowest_form_eV": {"r²SCAN": 0.29}}, {"form": "F", "Zn": {"height_A": -3.25, "neighbours_A": {"Rh": [2.63, 2.66, 2.67, 2.67, 2.68, 2.71, 2.71, 2.72, 2.74, 2.74, 2.76]}, "next_atom_beyond_those_A": 3.66, "Voronoi_volume_A3": 15.1, "from_the_nearest_Rh_site_A": 0.09, "Bader_charge_e": 0.48}, "emptiest_Rh_site_before_it_was_emptied": {"height_A": -1.05, "neighbours_A": {"Ti": [2.47, 2.77], "Rh": [2.62, 2.68, 2.69, 2.72, 2.72, 2.74, 2.74, 2.76, 2.79]}, "next_atom_beyond_those_A": 3.15, "Voronoi_volume_A3": 14.2}, "nearest_atom_to_that_site_now_A": 2.37, "Zn_to_that_A": 2.73, "over_the_lowest_form_eV": {"r²SCAN": 0.59}}, {"form": "G", "Zn": {"height_A": -3.28, "neighbours_A": {"Rh": [2.66, 2.68, 2.68, 2.68, 2.68, 2.7, 2.71, 2.71, 2.71, 2.74, 2.75, 2.77]}, "next_atom_beyond_those_A": 3.78, "Voronoi_volume_A3": 14.0, "from_the_nearest_Rh_site_A": 0.09, "Bader_charge_e": 0.48}, "emptiest_Rh_site_before_it_was_emptied": {"height_A": -1.06, "neighbours_A": {"Ti": [2.47, 2.78], "Rh": [2.62, 2.66, 2.68, 2.71, 2.72, 2.73, 2.74, 2.77, 2.8]}, "next_atom_beyond_those_A": 3.13, "Voronoi_volume_A3": 14.2}, "nearest_atom_to_that_site_now_A": 2.37, "Zn_to_that_A": 3.8, "over_the_lowest_form_eV": {"r²SCAN": 0.66}}], "lowest_form_over_the_lowest_state_of_Zn_here_eV": {"r²SCAN": 1.39, "PBEsol": 1.48, "RPBE": 1.31}, "main_hops": [{"hop": 1, "between_forms": ["D", "E"], "atoms_that_move_A": [["Zn", 2.55]], "Zn_at_the_top": {"height_A": -3.3, "neighbours_A": {"Rh": [2.44, 2.45, 2.49, 2.49, 2.77, 2.93, 2.95, 3.05]}, "next_atom_beyond_those_A": 3.42, "Voronoi_volume_A3": 17.3, "Bader_charge_e": 0.51}, "top_over_its_two_ends_eV": {"r²SCAN": [0.7, 0.63]}, "top_over_the_lowest_form_eV": {"r²SCAN": 0.92}}, {"hop": 2, "between_forms": ["one that isn't listed", "one that isn't listed"], "atoms_that_move_A": [["Rh", 2.6]], "Rh_at_the_top": {"height_A": -3.32, "neighbours_A": {"Rh": [2.47, 2.47, 2.52, 2.55, 2.72, 2.88, 2.89, 3.0]}, "next_atom_beyond_those_A": 3.4, "Voronoi_volume_A3": 17.4, "Bader_charge_e": 0.03}, "top_over_the_lowest_form_eV": {"r²SCAN": 1.75}}, {"hop": 3, "between_forms": ["one that isn't listed", "E"], "atoms_that_move_A": [["Rh", 2.75]], "Rh_at_the_top": {"height_A": -3.31, "neighbours_A": {"Rh": [2.46, 2.47, 2.57, 2.68, 2.89, 2.91, 2.93], "Zn": [2.49]}, "next_atom_beyond_those_A": 3.47, "Voronoi_volume_A3": 17.2, "Bader_charge_e": -0.03}, "top_over_the_lowest_form_eV": {"r²SCAN": 1.76}}, {"hop": 4, "between_forms": ["one that isn't listed", "one that isn't listed"], "atoms_that_move_A": [["Rh", 2.74]], "Rh_at_the_top": {"height_A": -0.87, "neighbours_A": {"Ti": [2.41, 2.46], "Rh": [2.5, 2.55, 2.64]}, "next_atom_beyond_those_A": 3.03, "Voronoi_volume_A3": 17.2, "Bader_charge_e": -0.68}, "top_over_the_lowest_form_eV": {"r²SCAN": 1.78}}, {"hop": 5, "between_forms": ["F", "G"], "atoms_that_move_A": [["Rh", 2.78]], "Rh_at_the_top": {"height_A": -0.88, "neighbours_A": {"Ti": [2.43, 2.47], "Rh": [2.49, 2.55, 2.64]}, "next_atom_beyond_those_A": 2.99, "Voronoi_volume_A3": 17.2, "Bader_charge_e": -0.69}, "top_over_its_two_ends_eV": {"r²SCAN": [1.2, 1.13]}, "top_over_the_lowest_form_eV": {"r²SCAN": 1.79}}], "lowest_route_along_[-101]": {"hops_in_a_repeat": 29, "repeat_A": {"[-101]": 10.75, "[1-21]": 0.0}, "highest_hop": 5, "migration_barrier_eV": {"r²SCAN": 1.79, "PBEsol": 1.95, "RPBE": 1.65}}, "lowest_route_along_[1-21]": {"hops_in_a_repeat": 29, "repeat_A": {"[-101]": 5.38, "[1-21]": 9.31}, "highest_hop": 5, "migration_barrier_eV": {"r²SCAN": 1.79, "PBEsol": 1.95, "RPBE": 1.65}}}, {"defect": "Zn as an interstitial, or on a site beside an interstitial Rh atom", "not_calculated": "The learned potential put this defect's forms, and any routes that it found, over 1 eV above another's."}], "result": {"in the perfect crystal": {"carried_in_r²SCAN_by": "Zn in place of Rh, with one Rh vacancy", "activation_energy_eV": {"r²SCAN": 3.48, "PBEsol": 3.82, "RPBE": 3.24}}, "along [-101]": {"carried_in_r²SCAN_by": "Zn in place of Rh, with one Rh vacancy", "activation_energy_eV": {"r²SCAN": 3.18, "PBEsol": 3.43, "RPBE": 2.96}}, "along [1-21]": {"carried_in_r²SCAN_by": "Zn in place of Rh, with one Rh vacancy", "activation_energy_eV": {"r²SCAN": 3.18, "PBEsol": 3.43, "RPBE": 2.96}}, "segregation_energy_eV_negative_if_bound": {"r²SCAN": -0.15, "PBEsol": -0.16, "RPBE": -0.15}, "easiest_top_over_the_lowest_state_in_the_perfect_crystal_eV": {"r²SCAN": 3.04, "PBEsol": 3.27, "RPBE": 2.81}, "easiest_direction_less_the_perfect_crystal_eV": {"r²SCAN": -0.3, "PBEsol": -0.39, "RPBE": -0.28}, "agreement": "The methods agree on the sign. In r²SCAN, PBEsol and RPBE the activation energy is lower along the interface. They span 0.11 eV, or 28% of the largest.", "with_the_segregation_energy_counted": {"about": "That difference plus the segregation energy is the change in the activation energy of the flux of Zn, while it's dilute and in equilibrium with the perfect crystal. A strongly bound one soon fills its sites, and then gains less.", "easiest_direction_less_the_perfect_crystal_eV": {"r²SCAN": -0.44, "PBEsol": -0.54, "RPBE": -0.43}, "agreement": "The methods agree on the sign. In r²SCAN, PBEsol and RPBE that flux has a lower activation energy along the interface. They span 0.11 eV, or 20% of the largest."}, "log10_rates": {"about": "The common logarithm of (kT/h) exp(−E/kT), per second, with that activation energy as E. The prefactor is assumed, and entropies and correlation are left out, so it may be off by a few powers of ten.", "at_100_C": {"easiest direction": {"r²SCAN": -30.1, "PBEsol": -33.4, "RPBE": -27.1, "spread": 6.3}, "perfect crystal": {"r²SCAN": -34.1, "PBEsol": -38.7, "RPBE": -30.9, "spread": 7.8}}, "at_400_C": {"easiest direction": {"r²SCAN": -10.7, "PBEsol": -12.5, "RPBE": -9.0, "spread": 3.5}, "perfect crystal": {"r²SCAN": -12.9, "PBEsol": -15.5, "RPBE": -11.1, "spread": 4.4}}}}, "structures": {"of": "Zn in place of Rh, with one Rh vacancy, at the interface, relaxed in r²SCAN", "cell_A": [[10.7495, 0.0, 0.0], [-5.3747, 9.3093, 0.0], [5.3747, -3.1031, 22.6404]], "interface_at_z_A": 11.32, "symbols": "N N N N N N N N N N N N N Ti Ti Ti Ti Ti Ti Ti Ti Ti Ti Ti Ti Ti Rh Rh Rh Rh Rh Rh Rh Rh Rh Rh Rh Rh Rh Rh Rh Rh Ti Ti Ti Ti Ti Ti Ti Ti Ti Ti Ti Ti Ti N N N N N N N N N N N N N Ti Ti Ti Ti Ti Ti Ti Ti Ti Ti Ti Ti Ti N N N N N N N N N N N N N Ti Ti Ti Ti Ti Ti Ti Ti Ti Ti Ti Ti Ti Rh Rh Rh Rh Rh Rh Rh Rh Rh Rh Rh Rh Rh Rh Rh Rh Rh Rh Rh Rh Rh Rh Rh Rh Rh Rh Rh Rh Rh Rh Rh Rh Rh Rh Rh Rh Rh Rh Rh Rh Rh Rh Rh Rh Rh Rh Rh Rh Rh Rh Rh Rh Rh Rh Rh Rh Rh Rh Rh Rh Rh Rh Rh Rh Rh Rh Rh Rh Rh Rh Rh Rh Rh Rh Rh Rh Rh Rh Zn", "lowest_form_A": [[9.93, 3.37, 18.46], [12.0, 1.18, 18.49], [2.04, 4.05, 18.47], [14.06, -0.97, 18.46], [4.16, 1.89, 18.52], [4.92, 4.77, 18.52], [-0.01, 6.21, 18.44], [6.21, -0.24, 18.47], [7.03, 2.67, 18.52], [7.85, 5.52, 18.47], [8.24, -2.38, 18.46], [9.1, 0.5, 18.49], [11.13, -1.67, 18.49], [8.7, 2.19, 19.66], [10.74, 0.0, 19.64], [11.54, 2.84, 19.67], [12.8, -2.11, 19.67], [2.91, 0.68, 19.66], [3.64, 3.53, 19.66], [9.51, 5.06, 19.66], [4.99, -1.45, 19.66], [5.87, 1.4, 19.66], [6.59, 4.39, 19.66], [1.61, 5.72, 19.66], [7.88, -0.72, 19.67], [4.5, 6.45, 19.66], [-0.01, 6.21, 21.76], [3.95, -0.75, 21.79], [2.63, 1.65, 21.8], [1.39, 3.95, 21.79], [2.73, 6.26, 21.79], [6.63, -0.76, 21.79], [5.28, 1.58, 21.92], [4.09, 3.95, 21.92], [5.47, 6.21, 21.8], [9.43, -0.79, 21.76], [8.0, 1.46, 21.8], [6.73, 3.8, 21.92], [8.09, 6.13, 21.79], [12.08, -0.73, 21.76], [10.71, 1.54, 21.76], [9.42, 3.81, 21.79], [7.39, 7.16, 12.4], [9.51, 5.0, 12.2], [4.87, -1.35, 12.4], [0.87, 2.92, 12.37], [1.69, 5.83, 12.39], [7.83, -0.65, 12.4], [2.85, 0.76, 12.38], [3.75, 3.63, 12.41], [4.55, 6.49, 12.4], [10.74, 0.02, 12.42], [5.75, 1.48, 12.4], [6.62, 4.28, 12.39], [8.7, 2.15, 12.38], [-1.68, 6.68, 13.5], [0.41, 4.59, 13.5], [1.2, 7.46, 13.54], [2.49, 2.42, 13.59], [3.3, 5.29, 13.58], [9.48, -1.16, 13.57], [4.52, 0.28, 13.6], [5.37, 3.13, 13.61], [6.17, 5.96, 13.59], [12.39, -0.47, 13.57], [7.43, 1.0, 13.59], [8.29, 3.85, 13.53], [10.36, 1.71, 13.55], [7.86, 5.5, 14.74], [9.92, 3.38, 14.73], [-0.03, 6.23, 14.72], [11.99, 1.22, 14.78], [2.06, 4.09, 14.76], [2.88, 6.96, 14.78], [3.28, -0.94, 14.77], [4.13, 1.93, 14.78], [4.94, 4.79, 14.79], [11.14, -1.66, 14.79], [6.19, -0.2, 14.78], [7.02, 2.66, 14.78], [9.09, 0.51, 14.79], [9.5, 5.03, 15.99], [11.57, 2.88, 16.01], [1.64, 5.75, 16.01], [2.89, 0.72, 16.03], [3.71, 3.6, 16.04], [4.53, 6.46, 16.03], [4.95, -1.42, 16.01], [5.79, 1.46, 16.04], [6.61, 4.32, 16.03], [12.8, -2.14, 16.02], [7.84, -0.69, 16.02], [8.68, 2.18, 16.02], [10.74, 0.02, 16.03], [8.26, 3.84, 17.28], [10.34, 1.69, 17.26], [0.41, 4.55, 17.26], [12.39, -0.48, 17.26], [2.48, 2.38, 17.28], [3.29, 5.26, 17.29], [9.08, 6.68, 17.27], [4.55, 0.24, 17.28], [5.37, 3.11, 17.31], [6.18, 5.98, 17.28], [6.6, -1.9, 17.27], [7.45, 0.98, 17.28], [9.49, -1.18, 17.26], [-4.03, 8.54, 1.43], [-0.03, 1.51, 1.43], [-1.39, 3.85, 1.45], [-2.69, 6.23, 1.44], [-1.33, 8.55, 1.45], [2.66, 1.53, 1.41], [1.3, 3.83, 1.45], [-0.0, 6.19, 1.49], [1.38, 8.49, 1.45], [5.39, 1.53, 1.41], [4.02, 3.84, 1.41], [2.71, 6.15, 1.45], [4.05, 8.49, 1.44], [8.07, 1.51, 1.42], [6.71, 3.88, 1.41], [5.38, 6.2, 1.42], [-2.68, 7.74, 3.63], [1.34, 0.74, 3.62], [-0.02, 3.06, 3.63], [-1.36, 5.4, 3.64], [0.01, 7.72, 3.63], [4.04, 0.75, 3.62], [2.68, 3.06, 3.61], [1.34, 5.38, 3.63], [2.7, 7.71, 3.64], [6.72, 0.74, 3.62], [5.38, 3.06, 3.61], [4.04, 5.38, 3.62], [5.39, 7.71, 3.64], [9.4, 0.73, 3.64], [8.05, 3.06, 3.61], [6.72, 5.39, 3.62], [-1.34, 6.93, 5.81], [2.7, -0.06, 5.82], [1.34, 2.26, 5.81], [-0.01, 4.59, 5.81], [1.34, 6.92, 5.81], [5.39, -0.04, 5.82], [4.04, 2.27, 5.81], [2.68, 4.58, 5.81], [4.03, 6.92, 5.82], [8.07, -0.05, 5.82], [6.72, 2.28, 5.82], [5.37, 4.6, 5.82], [6.72, 6.93, 5.83], [10.75, -0.06, 5.82], [9.4, 2.28, 5.82], [8.06, 4.61, 5.81], [-0.01, 6.12, 7.99], [4.07, -0.86, 8.0], [2.71, 1.47, 8.0], [2.68, 6.09, 8.01], [6.76, -0.86, 8.0], [4.03, 3.8, 8.0], [5.37, 6.13, 8.02], [9.41, -0.86, 8.02], [8.07, 1.49, 8.02], [6.71, 3.85, 8.01], [8.09, 6.15, 8.05], [12.12, -0.84, 8.03], [10.74, 1.47, 8.02], [9.37, 3.84, 8.01], [1.33, 3.77, 7.98], [0.07, 7.59, 10.18], [4.14, 0.68, 10.28], [2.66, 2.95, 10.27], [3.99, 5.3, 10.29], [2.74, 7.58, 10.27], [6.78, 0.65, 10.3], [5.38, 3.04, 10.31], [6.75, 5.43, 10.26], [5.42, 7.7, 10.3], [9.4, 0.66, 10.31], [8.04, 3.11, 10.24], [1.24, 5.24, 10.17], [-2.61, 7.73, 10.26], [1.33, 0.7, 10.31], [-0.11, 3.01, 10.21], [5.4, 1.5, 8.04]], "top_of_the_easiest_route_A": [[9.93, 3.37, 18.46], [12.0, 1.18, 18.49], [2.04, 4.05, 18.47], [14.06, -0.97, 18.46], [4.16, 1.89, 18.52], [4.92, 4.77, 18.52], [-0.01, 6.21, 18.44], [6.21, -0.24, 18.47], [7.03, 2.67, 18.52], [7.85, 5.52, 18.47], [8.24, -2.38, 18.46], [9.1, 0.5, 18.49], [11.13, -1.67, 18.49], [8.7, 2.19, 19.66], [10.74, 0.0, 19.64], [11.54, 2.84, 19.67], [12.8, -2.11, 19.67], [2.91, 0.68, 19.66], [3.64, 3.53, 19.66], [9.51, 5.06, 19.66], [4.99, -1.45, 19.66], [5.87, 1.4, 19.66], [6.59, 4.39, 19.66], [1.61, 5.72, 19.66], [7.88, -0.72, 19.67], [4.5, 6.45, 19.66], [-0.01, 6.21, 21.76], [3.95, -0.75, 21.79], [2.63, 1.65, 21.8], [1.39, 3.95, 21.79], [2.73, 6.26, 21.79], [6.63, -0.76, 21.79], [5.28, 1.58, 21.92], [4.09, 3.95, 21.92], [5.47, 6.21, 21.8], [9.43, -0.79, 21.76], [8.0, 1.46, 21.8], [6.73, 3.8, 21.92], [8.09, 6.13, 21.79], [12.08, -0.73, 21.76], [10.71, 1.54, 21.76], [9.42, 3.81, 21.79], [7.41, 7.14, 12.4], [9.55, 4.98, 12.4], [4.87, -1.38, 12.4], [0.86, 2.89, 12.38], [1.72, 5.81, 12.39], [7.82, -0.63, 12.35], [2.85, 0.73, 12.39], [3.73, 3.62, 12.42], [4.56, 6.49, 12.4], [10.74, 0.02, 12.42], [5.74, 1.45, 12.38], [6.58, 4.26, 12.35], [8.69, 2.15, 12.34], [-1.67, 6.67, 13.55], [0.45, 4.56, 13.54], [1.21, 7.44, 13.54], [2.49, 2.39, 13.59], [3.31, 5.28, 13.59], [9.47, -1.16, 13.55], [4.51, 0.25, 13.6], [5.36, 3.09, 13.6], [6.18, 5.95, 13.58], [12.39, -0.49, 13.57], [7.43, 0.99, 13.59], [8.26, 3.82, 13.51], [10.35, 1.68, 13.56], [7.84, 5.48, 14.76], [9.92, 3.35, 14.76], [-0.01, 6.22, 14.75], [11.99, 1.2, 14.79], [2.06, 4.07, 14.77], [2.88, 6.95, 14.77], [3.29, -0.96, 14.78], [4.13, 1.91, 14.79], [4.95, 4.78, 14.78], [11.14, -1.67, 14.79], [6.19, -0.22, 14.77], [7.02, 2.64, 14.76], [9.09, 0.5, 14.78], [9.5, 5.02, 16.01], [11.58, 2.87, 16.02], [1.65, 5.74, 16.01], [2.89, 0.71, 16.04], [3.72, 3.58, 16.04], [4.53, 6.45, 16.03], [4.95, -1.43, 16.01], [5.79, 1.44, 16.04], [6.6, 4.3, 16.04], [12.8, -2.15, 16.02], [7.84, -0.7, 16.02], [8.68, 2.17, 16.02], [10.74, 0.01, 16.02], [8.26, 3.84, 17.28], [10.34, 1.68, 17.26], [0.41, 4.54, 17.27], [12.39, -0.48, 17.27], [2.48, 2.38, 17.28], [3.29, 5.25, 17.28], [9.08, 6.68, 17.27], [4.55, 0.24, 17.29], [5.37, 3.11, 17.31], [6.18, 5.98, 17.28], [6.6, -1.9, 17.27], [7.45, 0.97, 17.28], [9.49, -1.18, 17.26], [-4.04, 8.56, 1.42], [-0.03, 1.54, 1.43], [-1.39, 3.87, 1.45], [-2.7, 6.25, 1.44], [-1.34, 8.57, 1.45], [2.66, 1.56, 1.41], [1.3, 3.86, 1.45], [-0.01, 6.21, 1.49], [1.38, 8.51, 1.44], [5.39, 1.55, 1.41], [4.02, 3.86, 1.41], [2.71, 6.17, 1.45], [4.05, 8.52, 1.43], [8.06, 1.53, 1.41], [6.7, 3.9, 1.41], [5.38, 6.22, 1.41], [-2.69, 7.77, 3.62], [1.34, 0.78, 3.62], [-0.02, 3.1, 3.62], [-1.37, 5.43, 3.63], [-0.0, 7.76, 3.63], [4.03, 0.79, 3.62], [2.68, 3.1, 3.61], [1.33, 5.42, 3.64], [2.69, 7.74, 3.63], [6.71, 0.77, 3.62], [5.37, 3.09, 3.61], [4.04, 5.41, 3.62], [5.38, 7.75, 3.62], [9.4, 0.76, 3.61], [8.04, 3.1, 3.61], [6.71, 5.42, 3.62], [-1.35, 6.99, 5.8], [2.69, -0.0, 5.82], [1.34, 2.31, 5.8], [-0.02, 4.64, 5.8], [1.34, 6.98, 5.81], [5.38, 0.01, 5.81], [4.04, 2.32, 5.81], [2.67, 4.63, 5.8], [4.03, 6.96, 5.81], [8.07, -0.0, 5.8], [6.72, 2.32, 5.83], [5.37, 4.63, 5.83], [6.7, 6.98, 5.81], [10.75, -0.01, 5.81], [9.4, 2.33, 5.8], [8.04, 4.65, 5.82], [-0.01, 6.2, 7.95], [4.08, -0.75, 8.0], [2.7, 1.54, 8.01], [1.32, 3.84, 7.97], [2.66, 6.16, 7.99], [6.76, -0.77, 8.02], [4.0, 3.87, 7.99], [5.36, 6.16, 8.02], [9.41, -0.82, 8.01], [8.12, 1.51, 7.98], [6.73, 3.86, 8.07], [8.03, 6.22, 7.98], [12.11, -0.77, 8.02], [10.75, 1.55, 8.02], [9.36, 3.89, 7.99], [1.2, 5.33, 10.16], [0.1, 7.74, 10.16], [4.18, 0.79, 10.3], [2.57, 3.05, 10.27], [3.91, 5.41, 10.29], [2.72, 7.69, 10.24], [5.18, 3.2, 10.28], [6.71, 5.46, 10.27], [5.42, 7.72, 10.32], [9.49, 0.63, 10.23], [7.22, 1.79, 10.44], [-1.4, 5.53, 10.15], [-2.63, 7.86, 10.26], [1.32, 0.79, 10.32], [-0.29, 3.05, 10.29], [5.43, 1.56, 8.06]]}, "notes_on_the_results": {"doubts": ["For Zn in place of Rh, with one Rh vacancy, at the interface: the host can rebuild around it into a structure that is 0.73 eV lower in r²SCAN, at the relaxations' settings. That was set aside, so its forms here are only metastable, and a route through rebuilt ones might have a lower top."]}, "run_times": ["search for forms and paths on the learned potential PET-MAD, 20 runs (107 to 187 atoms): 1 to 2,204 s each on 8 vCPUs (AMD EPYC, Intel Xeon).", "search for forms and paths on the learned potential PET-MAD, 2 runs (186 to 188 atoms): 5,040 to 13,635 s each on 16 vCPUs (AMD EPYC).", "force constants on the learned potential PET-MAD, from which DFT's optimiser starts, 17 runs (186 to 187 atoms): 59 to 374 s each on 8 vCPUs (AMD EPYC, Intel Xeon).", "r²SCAN relaxations of forms, paths and saddles in the DFT code, 21 runs (186 to 187 atoms): 13 to 174 s each on one H100.", "r²SCAN single point, with a search for lower electronic states, in the DFT code, 23 runs (107 to 187 atoms): 37 to 102 s each on one H100.", "PBEsol stresses of the perfect crystal, for its lattice, in the DFT code (1 atoms): 6 s on 16 vCPUs (AMD EPYC).", "PBEsol single point, with a search for lower electronic states, in the DFT code, 10 runs (107 to 187 atoms): 22 to 57 s each on one H100.", "RPBE stresses of the perfect crystal, for its lattice, in the DFT code (1 atoms): 5 s on 16 vCPUs (AMD EPYC).", "RPBE single point, with a search for lower electronic states, in the DFT code, 11 runs (107 to 187 atoms): 23 to 75 s each on one H100.", "r²SCAN single point, with a search for lower electronic states, in the DFT code (187 atoms): 116 s on one H200.", "PBEsol single point, with a search for lower electronic states, in the DFT code, 2 runs (108 to 187 atoms): 21 to 75 s each on one H200.", "r²SCAN relaxations of forms, paths and saddles in the DFT code, 6 runs (107 to 108 atoms): 428 to 1,371 s each on 8 vCPUs (AMD EPYC, Intel Xeon, Intel Xeon 6975P-C).", "RPBE single point, with a search for lower electronic states, in the DFT code (108 atoms): 22 s on one H200."]}